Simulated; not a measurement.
{"formula": "NbBeSi", "space_group": "Pnma", "property": "orbital make-up of the electronic states", "method": {"name": "r²SCAN, with Löwdin's projections of the states", "program": "our DFT code", "known_error": "In our tests on 61 crystals, our DFT code and VASP agreed within 0.05 eV on a centre and 1 point on a share nine times in ten, but another choice of orbitals often changes a share by 10 to 60% of itself, and typically moves a centre by 0.1 eV, or by 0.3 for an early metal's d and 0.7 for a metal's p."}, "notes": ["Our DFT code projects the states on free atoms' orbitals, made orthogonal by Löwdin's method, and our own script averages over energy, so counts and shares are approximate.", "A shell's centre is the mean energy of the middle 80% of its filled states, over all its element's atoms, and its marks are the means around their 10% and 90% points. Its count includes its share of the bonds, so a formally empty shell has one too.", "Energies are from the Fermi level, and states are counted down to −17 eV. A shell may have gaps between its marks, so its centre is a mean and needn't be a level. Weight in a distant band can pull a mark far out, and the centre too.", "Densities of states are of both spins, and are converged to about 5%, except beside narrow peaks and in dips. Those at the Fermi level are averaged over about 0.1 eV, so beside a steep edge they take in its tail.", "The rest of the states lies in shells that aren't named, such as most elements' outer s, or in no orbital, as between the atoms. Most metals' empty p shells aren't projected on, so their neighbours' counts and shares take in part of that weight."], "values": {"filled_shells": {"Nb 4d": {"electrons_per_atom": 4.4, "centre_eV": -3.03, "lower_mark_eV": -7.0, "upper_mark_eV": -0.6}, "Si 3p": {"electrons_per_atom": 2.6, "centre_eV": -4.69, "lower_mark_eV": -7.4, "upper_mark_eV": -2.3}}, "states_at_the_fermi_level_per_eV_per_atom": 0.35, "mean_states_per_eV_per_atom_in_ranges_from_the_fermi_level": {"−1.5 to 0 eV": 0.28, "−0.3 to 0 eV": 0.35, "0 to 0.3 eV": 0.35, "0 to 1.5 eV": 0.43}, "shares_at_the_fermi_level_percent": {"Nb 4d": 75, "Si 3p": 10, "the rest": 16}, "states_at_the_fermi_level_per_eV_per_atom_of_its_element": {"Nb 4d": 0.79, "Si 3p": 0.1}}, "structure": {"cell": {"a": 6.031, "b": 3.628, "c": 6.909}, "sites": [["Nb", "4c", -0.0059, 0.25, 0.1904], ["Be", "4c", 0.2087, 0.25, 0.6006], ["Si", "4c", 0.3113, 0.25, 0.9198]], "relaxed_in": "r²SCAN", "starting_structure": "a guess, made by putting other elements into another crystal's structure, and relaxing or resizing it with learned potentials"}, "ground_state": {"method": "r²SCAN", "program": "our DFT code", "energy_above_hull_meV_per_atom": 6, "magnetic_order": "none"}, "notes_on_the_results": {"notes": ["Within 1.5 eV of the Fermi level the density of states, per eV and atom and averaged over about 0.1 eV, is highest (0.52) at +0.70 eV. Within 1.5 eV of the Fermi level it is lowest (0.20) at −1.00 eV."]}, "run_times": {"this_property": ["Our DFT code, r²SCAN single point with density of states (12 atoms, 300 k-points, 1,980-point k-mesh for the density of states): 30 s on 16 vCPUs (Intel Xeon)."]}}